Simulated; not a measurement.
{"step": "CH2CCCCH2* → CH2CC* + CH2C*", "face": "ScSi(010)", "method": "r²SCAN+rVV10 single points in two plane-wave PAW programs, our DFT code and VASP 6.6.1 (at 600 eV, mostly on its GW or hard potentials, with real-space projectors and from a rough start in RPBE), on a saddle and the minima on its two sides, as rev-vdW-DF2 made them from a learned potential's path. They share the slab of 64 atoms, the k-mesh and the smearing. Both values are without spin, so that they can be compared. rev-vdW-DF2 found no moment at the saddle, though r²SCAN may have a lower, magnetic state. The minima needn't be the lowest states of the reactants and products, and a star marks what is adsorbed. This tests the programs, and says nothing of the functional's own error.", "bonded": {"before": "C to 1 Sc (×2); C to 2 Sc (×2); C to 2 Sc and 1 Si", "top": "C to 1 Sc (×2); C to 2 Sc and 1 Si (×2); C to 2 Sc", "after": "C to 2 Sc (×2); C to 4 Sc and 1 Si; C to 2 Sc and 1 Si; C to 1 Sc"}, "top_above_the_minimum_before_it_eV": {"our DFT code": 1.167, "VASP": 1.175, "difference": "0.008 eV, 0.7% of their mean size"}, "top_above_the_minimum_after_it_eV": {"our DFT code": 0.737, "VASP": 0.742, "difference": "0.005 eV, 0.7% of their mean size"}, "run_times": ["r²SCAN+rVV10 single point on a slab in our DFT code, with a search for lower electronic states, 3 runs (73 atoms): 92 to 277 s each on 16 vCPUs (AMD EPYC, Intel Xeon)."]}